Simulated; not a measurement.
{"material": "I-42m Cu₂ZnSiTe₄(001) on R-3m RbDyO₂(0001)", "family": "junctions of semiconductors and insulators", "design": {"substrate": "RbDyO2", "film": "Cu2ZnSiTe4", "fit": 1}, "method": "One abrupt interface between two stoichiometric slabs in vacuum, at 0 K, with the film strained to the substrate. Indices are on the axes of each space group's standard setting. Each crystal was relaxed beforehand in r²SCAN+rVV10 in VASP. The learned potential PET-MAD ranked its faces and endings, and with D3 chose the arrangement, and but for magnetic metals and some other magnets set the film's thinning and inner displacements and each slab's far face, which DFT holds as they are. r²SCAN+rVV10 in our DFT code (PAW, 480 eV, dipole correction) relaxed up to 6 Å on each side of the interface, and the same atoms of each slab alone, for up to three pairs of endings. The values are those of the pair with the highest work of separation less the cost of its two cuts, which is the potential's less what the bare slabs gain in DFT. Band edges are those of the unstrained bulk crystals in HSE06, plus any spin–orbit shift from r²SCAN in VASP, lined up by the atoms' potentials in each slab's middle, and followed to the interface along any field there.", "check_against_measurements": {"summary": "The valence offsets were compared with published measurements on 103 pairs, whatever face was measured, and the conduction offsets on 40, many of them derived from measured gaps. They were 0.91 and 0.93 eV off (root mean square). Half of the valence offsets were within 0.38 eV, but 19 missed by over 1 eV, and the worst by 3.9 eV. Sorted afterwards, those with a face that is said to be made neutral by a partly filled plane, or with a warning of a field, did no better than predicting no change, and those with a gap of over 6 eV were about 1.2 eV off. The work and the dipole are unchecked. About a fifth of the library was added after this comparison: most of its magnets, ordered alloys and semimetals, every crystal of over 24 atoms, and those with Pr, Nd or a noble gas.", "properties": {"valence offset": {"bar": "missed, with a mean error in a change of 0.92 eV, against a bar of 0.35 and 1.76 for predicting no change", "least_change_taken_as_resolved": "0.95 eV"}, "conduction offset": {"bar": "missed, with a mean error in a change of 0.70 eV, against a bar of 0.35 and 1.42 for predicting no change", "least_change_taken_as_resolved": "0.95 eV"}}}, "warnings": ["The 4f electrons of Dy are held in the core, as for a trivalent atom, by pslibrary's PAW files with an added f projector that was set by agreement with VASP.", "Nothing tests how far the two crystals would react in time, or whether this interface could be grown. Other faces, endings or oxygen contents can give very different values."], "caution": "Some of these results are doubtful; see the notes after them.", "substrate": {"formula": "RbDyO2", "space_group": "R-3m", "lattice_lengths_A": [3.466, 3.466, 19.428], "face": "(0001)", "cells_in_the_ending": 2, "outer_planes_before_relaxing": "Rb, O₂ at 2.1 Å", "on_the_relaxed_bare_face": "each element's outermost atom lies at a depth of 0.0 Å for Rb, 1.8 Å for O and 2.9 Å for Dy", "hse06_gap_eV": 5.04, "r2scan_rvv10_gap_without_spin_orbit_coupling_eV": 4.04, "spin_orbit_coupling_included": true, "bare_ionisation_energy_eV": 2.27, "bare_electron_affinity_eV": -2.76}, "film": {"formula": "Cu2ZnSiTe4", "space_group": "I-42m", "lattice_lengths_A": [5.952, 5.952, 11.845], "face": "(001)", "cells_in_the_ending": 1, "outer_planes_before_relaxing": "Cu, Te₂ at 1.4 Å, ZnSi at 3.0 Å (the cut goes through a plane of Cu₂, and leaves it partly filled, with Cu)", "on_the_relaxed_bare_face": "each element's outermost atom lies at a depth of 0.0 Å for Cu, 0.1 Å for Te, 1.6 Å for Zn and 1.7 Å for Si", "note": "The lattice lengths are the unstrained crystal's, and the bare levels the strained film's.", "hse06_gap_eV": 0.88, "r2scan_rvv10_gap_without_spin_orbit_coupling_eV": 0.5, "spin_orbit_coupling_included": true, "bare_ionisation_energy_eV": 4.7, "bare_electron_affinity_eV": 3.83}, "fit": "3 cells of Cu₂ZnSiTe₄(001) on 10 of RbDyO₂(0001), with [010] along [1-100], in 104.1 Å² and 216 atoms; the film is strained by +0.9% and −2.9% in the plane and +1.3% along its normal", "values": {"valence_offset_eV": -0.23, "conduction_offset_eV": -4.39, "work_of_separation_J_per_m2": 0.25, "shortest_distance_across_A": 3.78, "interface_dipole_eV": 2.2, "alignment": "staggered (type II), with the lower conduction edge in Cu₂ZnSiTe₄ and the higher valence edge in RbDyO₂"}, "standard_errors": {"valence_offset_eV": 0.2, "conduction_offset_eV": 0.2, "interface_dipole_eV": 0.2}, "definitions": {"valence_offset_eV": "The film's valence edge less the substrate's.", "conduction_offset_eV": "The film's conduction edge less the substrate's.", "work_of_separation_J_per_m2": "The energy to part the interface into two relaxed slabs, with the film still strained.", "shortest_distance_across_A": "The shortest distance between an atom of the substrate and one of the film.", "interface_dipole_eV": "How far joining raises the film's levels against the substrate's, from where a common vacuum level puts them.", "standard_errors": "Rough allowances for tied endings, a field in a slab, charge in r²SCAN's bands or a semimetal's gap on the k-mesh. They aren't statistical, and leave out the method's own error."}, "search": ["the learned potential PET-MAD, with D3's dispersion, relaxed 32 placings, and has a work of separation of 0.43 J/m² for this one", "RbDyO₂(0001) is made neutral by a partly filled outer plane, and ends, before relaxing and in 2 cells of its face, in Rb, O₂ at 2.1 Å", "Cu₂ZnSiTe₄ ends, before relaxing and in one cell of its face, in Cu, Te₂ at 1.4 Å, ZnSi at 3.0 Å (the cut goes through a plane of Cu₂, and leaves it partly filled, with Cu)", "the potential has no spin, and was given Y in place of Dy"], "other_endings": [], "bonding": "shortest distance across 3.78 Å (Te–Rb, the film's atom first); contacts within 1.17 times their covalent radii and 0.7 Å of both atoms' shortest: Te–Rb 6.7 per nm² at 3.78–4.18 Å", "structure": {"cell_A": [[-5.2, -3.002, 0.0], [8.666, -15.01, 0.0], [0.0, 0.0, 57.6]], "symbols": "Rb O O Dy Dy O O Rb Rb O O Dy Dy O O Rb Rb O O Dy Dy O O Rb Rb O O Dy Dy O O Rb Rb O O Dy Dy O O Rb Rb O O Dy Dy O O Rb Rb O O Dy Dy O O Rb Rb O O Dy Dy O O Rb Rb O O Dy Dy O O Rb Rb O O Dy Dy O O Rb Rb O O Dy Dy O O Rb Rb O O Dy Dy O O Rb Rb O O Dy Dy O O Rb Rb O O Dy Dy O O Rb Rb O O Dy Dy O O Rb Cu Te Te Zn Si Te Te Cu Cu Te Te Zn Si Te Te Cu Cu Te Te Zn Si Te Te Cu Cu Te Te Zn Si Te Te Cu Cu Te Te Zn Si Te Te Cu Cu Te Te Zn Si Te Te Cu Cu Te Te Zn Si Te Te Cu Cu Te Te Zn Si Te Te Cu Cu Te Te Zn Si Te Te Cu Cu Te Te Zn Si Te Te Cu Cu Te Te Zn Si Te Te Cu Cu Te Te Zn Si Te Te Cu", "substrate_atoms": 120, "positions_from_the_learned_potential_A": [[3.34, -12.09, 6.92], [1.77, -12.98, 8.87], [5.13, -13.05, 8.76], [5.21, -11.0, 9.85], [1.72, -11.01, 10.0], [3.49, -11.99, 11.12], [5.16, -9.03, 11.07], [5.2, -13.01, 13.17], [1.73, -13.01, 13.17], [3.47, -14.01, 15.26], [5.2, -11.01, 15.26], [-0.0, -12.01, 16.4], [3.47, -12.01, 16.4], [3.47, -10.01, 17.55], [1.73, -13.01, 17.55], [5.2, -11.01, 19.64], [3.47, -14.01, 19.64], [3.44, -12.02, 21.63], [1.77, -15.0, 21.68], [1.72, -13.01, 22.93], [3.47, -10.0, 22.79], [5.16, -11.03, 23.88], [1.79, -10.97, 23.99], [3.66, -11.89, 25.9], [1.6, -9.08, 6.92], [0.04, -9.98, 8.87], [3.4, -10.04, 8.76], [3.47, -8.0, 9.85], [-0.02, -8.01, 10.0], [1.75, -8.99, 11.12], [3.43, -6.02, 11.07], [3.47, -10.01, 13.17], [-0.0, -10.01, 13.17], [1.73, -11.01, 15.26], [3.47, -8.01, 15.26], [-1.73, -9.01, 16.4], [1.73, -9.01, 16.4], [1.73, -7.0, 17.55], [-0.0, -10.01, 17.55], [3.47, -8.01, 19.64], [1.73, -11.01, 19.64], [1.71, -9.02, 21.63], [0.03, -11.99, 21.68], [-0.02, -10.02, 22.93], [1.74, -7.0, 22.79], [3.42, -8.04, 23.9], [0.05, -7.97, 23.99], [1.78, -8.97, 25.92], [-0.13, -6.08, 6.92], [-1.69, -6.98, 8.87], [1.66, -7.04, 8.76], [1.74, -5.0, 9.85], [-1.75, -5.01, 10.0], [0.02, -5.99, 11.12], [1.69, -3.02, 11.07], [1.73, -7.0, 13.17], [-1.73, -7.0, 13.17], [-0.0, -8.01, 15.26], [1.73, -5.0, 15.26], [-3.47, -6.0, 16.4], [-0.0, -6.0, 16.4], [-0.0, -4.0, 17.55], [-1.73, -7.0, 17.55], [1.73, -5.0, 19.64], [-0.0, -8.01, 19.64], [-0.02, -6.02, 21.62], [-1.7, -8.99, 21.68], [-1.75, -7.02, 22.93], [0.01, -4.0, 22.78], [1.68, -5.03, 23.89], [-1.67, -4.97, 23.99], [0.11, -5.95, 25.89], [-1.86, -3.08, 6.92], [-3.43, -3.98, 8.87], [-0.07, -4.04, 8.76], [0.01, -2.0, 9.85], [5.18, -17.02, 10.0], [-1.71, -2.99, 11.12], [8.63, -15.03, 11.07], [-0.0, -4.0, 13.17], [-3.47, -4.0, 13.17], [-1.73, -5.0, 15.26], [-0.0, -2.0, 15.26], [-5.2, -3.0, 16.4], [-1.73, -3.0, 16.4], [-1.73, -1.0, 17.55], [-3.47, -4.0, 17.55], [-0.0, -2.0, 19.64], [-1.73, -5.0, 19.64], [-1.76, -3.01, 21.62], [-3.43, -5.99, 21.67], [-3.48, -4.01, 22.94], [6.94, -16.01, 22.8], [-0.04, -2.03, 23.88], [-3.41, -1.97, 23.99], [-1.52, -2.92, 25.91], [5.07, -15.09, 6.92], [3.51, -15.98, 8.87], [6.86, -16.05, 8.76], [6.94, -14.0, 9.85], [3.45, -14.02, 10.0], [5.22, -15.0, 11.12], [6.89, -12.03, 11.07], [-1.73, -1.0, 13.17], [3.47, -16.01, 13.17], [-3.47, -2.0, 15.26], [6.93, -14.01, 15.26], [1.73, -15.01, 16.4], [5.2, -15.01, 16.4], [5.2, -13.01, 17.55], [3.47, -16.01, 17.55], [6.93, -14.01, 19.64], [5.2, -17.01, 19.64], [5.17, -15.03, 21.63], [3.49, -17.99, 21.68], [3.45, -16.02, 22.92], [5.21, -13.01, 22.79], [6.88, -14.04, 23.91], [3.52, -13.97, 23.99], [5.19, -15.02, 25.91], [0.22, -6.06, 50.68], [2.55, -6.54, 50.59], [0.77, -10.61, 50.59], [1.67, -8.58, 49.08], [-2.38, -7.58, 49.0], [-0.4, -8.05, 47.46], [3.73, -9.1, 47.46], [-0.94, -10.08, 46.01], [0.21, -6.08, 46.02], [1.1, -10.52, 44.56], [2.22, -6.64, 44.56], [-2.37, -7.58, 43.01], [1.67, -8.58, 43.01], [3.63, -9.07, 41.46], [-0.29, -8.09, 41.46], [0.22, -6.07, 40.01], [-0.94, -10.08, 40.01], [2.26, -6.52, 38.56], [1.06, -10.64, 38.56], [1.67, -8.58, 37.01], [-2.38, -7.58, 37.01], [-0.41, -8.07, 35.46], [3.75, -9.09, 35.45], [-0.94, -10.08, 34.0], [0.21, -6.08, 34.01], [1.08, -10.53, 32.55], [2.24, -6.62, 32.54], [0.51, -12.59, 30.97], [1.67, -8.58, 31.02], [3.54, -9.32, 29.4], [-0.17, -7.8, 29.4], [-0.95, -10.05, 29.31], [6.0, -16.07, 50.68], [-0.34, -1.54, 50.59], [-2.12, -5.61, 50.59], [-1.22, -3.58, 49.08], [3.39, -17.59, 49.0], [-3.29, -3.05, 47.46], [0.84, -4.1, 47.46], [-3.83, -5.07, 46.01], [5.99, -16.08, 46.02], [-1.79, -5.52, 44.56], [-0.67, -1.63, 44.56], [3.4, -17.59, 43.01], [-1.22, -3.58, 43.01], [0.74, -4.06, 41.46], [-3.18, -3.09, 41.46], [5.99, -16.08, 40.01], [-3.83, -5.08, 40.01], [-0.63, -1.52, 38.56], [-1.83, -5.64, 38.56], [-1.22, -3.58, 37.01], [3.4, -17.59, 37.01], [-3.3, -3.06, 35.46], [0.86, -4.09, 35.45], [-3.83, -5.07, 34.0], [5.99, -16.08, 34.01], [-1.81, -5.54, 32.54], [-0.65, -1.63, 32.55], [-2.38, -7.58, 30.94], [-1.23, -3.58, 31.02], [0.63, -4.29, 29.4], [-3.08, -2.77, 29.43], [-3.93, -5.0, 29.32], [3.11, -11.07, 50.68], [5.44, -11.55, 50.59], [3.66, -15.62, 50.59], [4.56, -13.58, 49.08], [0.51, -12.58, 49.0], [2.49, -13.06, 47.46], [6.62, -14.11, 47.46], [1.95, -15.08, 46.01], [3.1, -11.08, 46.02], [3.99, -15.52, 44.56], [5.11, -11.64, 44.56], [0.52, -12.59, 43.01], [4.56, -13.58, 43.01], [6.52, -14.07, 41.46], [2.6, -13.1, 41.46], [3.11, -11.08, 40.01], [1.95, -15.08, 40.01], [5.15, -11.52, 38.56], [3.95, -15.64, 38.56], [4.56, -13.59, 37.01], [0.51, -12.58, 37.01], [2.48, -13.07, 35.46], [6.64, -14.1, 35.45], [1.95, -15.08, 34.0], [3.1, -11.08, 34.01], [3.97, -15.54, 32.56], [5.13, -11.62, 32.56], [3.4, -17.59, 30.98], [4.56, -13.58, 31.05], [6.42, -14.31, 29.45], [2.72, -12.8, 29.45], [1.91, -15.03, 29.36]], "relaxed_positions_A": [[3.34, -12.09, 6.92], [1.77, -12.98, 8.87], [5.13, -13.05, 8.76], [5.21, -11.0, 9.85], [1.72, -11.01, 10.0], [3.49, -11.99, 11.12], [5.16, -9.03, 11.07], [5.2, -13.01, 13.17], [1.73, -13.01, 13.17], [3.47, -14.01, 15.26], [5.2, -11.01, 15.26], [0.0, -12.01, 16.4], [3.47, -12.01, 16.4], [3.47, -10.01, 17.55], [1.73, -13.01, 17.55], [5.2, -11.01, 19.64], [3.47, -14.01, 19.64], [3.44, -12.02, 21.69], [1.77, -14.99, 21.75], [1.72, -13.01, 22.96], [3.47, -10.0, 22.81], [5.15, -11.03, 23.91], [1.8, -10.97, 24.04], [3.64, -11.9, 25.88], [1.6, -9.08, 6.92], [0.04, -9.98, 8.87], [3.4, -10.04, 8.76], [3.47, -8.0, 9.85], [-0.02, -8.01, 10.0], [1.75, -8.99, 11.12], [3.43, -6.02, 11.07], [3.47, -10.01, 13.17], [0.0, -10.01, 13.17], [1.73, -11.01, 15.26], [3.47, -8.01, 15.26], [-1.73, -9.01, 16.4], [1.73, -9.01, 16.4], [1.73, -7.0, 17.55], [0.0, -10.01, 17.55], [3.47, -8.01, 19.64], [1.73, -11.01, 19.64], [1.7, -9.02, 21.69], [0.03, -11.98, 21.75], [-0.02, -10.02, 22.96], [1.74, -7.0, 22.81], [3.41, -8.04, 23.93], [0.06, -7.97, 24.03], [1.81, -8.96, 25.89], [-0.13, -6.08, 6.92], [-1.69, -6.98, 8.87], [1.66, -7.04, 8.76], [1.74, -5.0, 9.85], [-1.75, -5.01, 10.0], [0.02, -5.99, 11.12], [1.69, -3.02, 11.07], [1.73, -7.0, 13.17], [-1.73, -7.0, 13.17], [0.0, -8.01, 15.26], [1.73, -5.0, 15.26], [-3.47, -6.0, 16.4], [0.0, -6.0, 16.4], [0.0, -4.0, 17.55], [-1.73, -7.0, 17.55], [1.73, -5.0, 19.64], [0.0, -8.01, 19.64], [-0.03, -6.02, 21.69], [-1.7, -8.99, 21.75], [-1.75, -7.01, 22.95], [0.01, -4.0, 22.8], [1.68, -5.03, 23.93], [-1.66, -4.96, 24.04], [0.1, -5.95, 25.88], [-1.86, -3.08, 6.92], [-3.43, -3.98, 8.87], [-0.07, -4.04, 8.76], [0.01, -2.0, 9.85], [5.18, -17.02, 10.0], [-1.71, -2.99, 11.12], [8.63, -15.03, 11.07], [0.0, -4.0, 13.17], [-3.47, -4.0, 13.17], [-1.73, -5.0, 15.26], [0.0, -2.0, 15.26], [-5.2, -3.0, 16.4], [-1.73, -3.0, 16.4], [-1.73, -1.0, 17.55], [-3.47, -4.0, 17.55], [0.0, -2.0, 19.64], [-1.73, -5.0, 19.64], [-1.76, -3.02, 21.69], [-3.43, -5.99, 21.75], [-3.48, -4.01, 22.96], [6.94, -16.01, 22.81], [-0.05, -2.03, 23.92], [-3.4, -1.97, 24.04], [-1.56, -2.92, 25.89], [5.07, -15.09, 6.92], [3.51, -15.98, 8.87], [6.86, -16.05, 8.76], [6.94, -14.0, 9.85], [3.45, -14.02, 10.0], [5.22, -15.0, 11.12], [6.89, -12.03, 11.07], [-1.73, -1.0, 13.17], [3.47, -16.01, 13.17], [-3.47, -2.0, 15.26], [6.93, -14.01, 15.26], [1.73, -15.01, 16.4], [5.2, -15.01, 16.4], [5.2, -13.01, 17.55], [3.47, -16.01, 17.55], [6.93, -14.01, 19.64], [5.2, -17.01, 19.64], [5.17, -15.03, 21.69], [3.5, -17.99, 21.75], [3.45, -16.02, 22.95], [5.21, -13.01, 22.81], [6.87, -14.04, 23.94], [3.53, -13.97, 24.03], [5.22, -15.0, 25.88], [0.22, -6.05, 50.66], [2.55, -6.53, 50.58], [0.77, -10.6, 50.57], [1.67, -8.57, 49.07], [-2.39, -7.57, 48.98], [-0.4, -8.04, 47.45], [3.73, -9.09, 47.44], [-0.94, -10.07, 45.99], [0.21, -6.07, 46.0], [1.1, -10.51, 44.54], [2.22, -6.63, 44.55], [-2.38, -7.57, 43.0], [1.67, -8.57, 42.99], [3.63, -9.06, 41.45], [-0.3, -8.08, 41.44], [0.21, -6.06, 39.99], [-0.94, -10.07, 40.0], [2.25, -6.51, 38.54], [1.06, -10.63, 38.54], [1.67, -8.57, 37.0], [-2.38, -7.57, 36.99], [-0.41, -8.06, 35.44], [3.75, -9.08, 35.44], [-0.94, -10.07, 33.99], [0.21, -6.07, 34.0], [1.08, -10.52, 32.55], [2.24, -6.6, 32.54], [0.5, -12.57, 30.96], [1.67, -8.57, 30.99], [3.55, -9.33, 29.38], [-0.2, -7.81, 29.37], [-0.94, -10.06, 29.19], [5.99, -16.06, 50.66], [-0.34, -1.53, 50.58], [-2.12, -5.6, 50.57], [-1.22, -3.56, 49.07], [3.39, -17.58, 48.98], [-3.29, -3.04, 47.45], [0.84, -4.09, 47.44], [-3.83, -5.06, 45.99], [5.99, -16.07, 46.0], [-1.79, -5.51, 44.54], [-0.67, -1.62, 44.55], [3.4, -17.58, 43.0], [-1.22, -3.57, 42.99], [0.74, -4.05, 41.45], [-3.18, -3.08, 41.44], [5.99, -16.07, 39.99], [-3.83, -5.07, 40.0], [-0.63, -1.5, 38.54], [-1.83, -5.63, 38.54], [-1.22, -3.57, 37.0], [3.4, -17.58, 36.99], [-3.3, -3.05, 35.44], [0.86, -4.08, 35.44], [-3.83, -5.06, 33.99], [5.99, -16.07, 34.0], [-1.81, -5.53, 32.54], [-0.65, -1.61, 32.55], [-2.38, -7.57, 30.93], [-1.24, -3.56, 31.0], [0.63, -4.3, 29.38], [-3.11, -2.79, 29.4], [-3.86, -5.04, 29.2], [3.1, -11.06, 50.66], [5.44, -11.54, 50.58], [3.66, -15.61, 50.57], [4.56, -13.57, 49.07], [0.5, -12.57, 48.98], [2.49, -13.05, 47.45], [6.62, -14.1, 47.44], [1.95, -15.07, 45.99], [3.1, -11.07, 46.0], [3.99, -15.51, 44.54], [5.11, -11.63, 44.55], [0.51, -12.57, 43.0], [4.55, -13.57, 42.99], [6.52, -14.06, 41.45], [2.59, -13.08, 41.44], [3.1, -11.07, 39.99], [1.95, -15.07, 40.0], [5.14, -11.51, 38.54], [3.95, -15.63, 38.54], [4.56, -13.58, 37.0], [0.51, -12.57, 36.99], [2.47, -13.06, 35.44], [6.64, -14.08, 35.44], [1.95, -15.07, 33.99], [3.1, -11.07, 34.0], [3.97, -15.53, 32.56], [5.13, -11.61, 32.56], [3.39, -17.57, 30.97], [4.55, -13.57, 31.03], [6.43, -14.32, 29.42], [2.69, -12.82, 29.42], [1.94, -15.06, 29.21]], "largest_force_eV_per_A": 0.022}, "notes_on_the_results": {"known_limit": "Where our DFT code holds a lanthanide's 4f shell in the core, it uses pslibrary's PAW files with an added f projector. That projector was set by agreement with VASP, so a repeat in VASP isn't wholly independent. Our DFT code often warns that a k-mesh, which is shifted off Γ, lacks the crystal's symmetry. For 107 bulk crystals with that warning, the HSE06 gaps were within 0.1 eV of VASP's. Its effect on the slabs is untested. ", "warnings": ["Alone, the slab of RbDyO₂ has states deep in its gap, as a face that isn't fully reconstructed does. Its bare levels, the dipole and the work may therefore be far from a real surface's, and so may the line-up where the crystals hardly bond.", "Cu₂ZnSiTe₄'s bare levels, and so the dipole, are those of its partly filled plane, and may be far from a real surface's. So may the line-up, where the crystals hardly bond.", "In r²SCAN's narrower gaps the two crystals' bands overlap, so charge that passes between them may make the offsets too small.", "The joined cell has rearranged, moving an atom of Cu in Cu₂ZnSiTe₄ by 1.2 Å, and another search could end elsewhere.", "Alone, the slab of Cu₂ZnSiTe₄ has rearranged, moving an atom of Cu by 1.3 Å, much as in the joined cell. Its bare levels are that slab's, and the work is measured against it."]}, "run_times": ["structure search with the learned potential PET-MAD and D3 (216 atoms): 268 s on 16 vCPUs (AMD EPYC).", "r²SCAN+rVV10 potentials and edges of a bulk crystal in our DFT code, 2 runs (4 to 8 atoms): 6 to 8 s each on 16 vCPUs (AMD EPYC).", "HSE06 band edges of a bulk crystal in our DFT code (4 atoms): 16 s on 16 vCPUs (AMD EPYC).", "HSE06 band edges of a bulk crystal in our DFT code (8 atoms): 17 s on 16 vCPUs (AMD EPYC).", "r²SCAN+rVV10 relaxation of a slab in our DFT code (216 atoms): 1,535 s on 60 vCPUs (Intel Xeon).", "r²SCAN+rVV10 single point of a slab in our DFT code (216 atoms): 465 s on 60 vCPUs (Intel Xeon).", "r²SCAN+rVV10 relaxation of a slab in our DFT code (120 atoms): 376 s on 16 vCPUs (AMD EPYC).", "r²SCAN+rVV10 single point of a slab in our DFT code, 2 runs (96 to 120 atoms): 141 to 178 s each on 16 vCPUs (Intel Xeon).", "r²SCAN+rVV10 relaxation of a slab in our DFT code (96 atoms): 363 s on 16 vCPUs (Intel Xeon).", "r²SCAN+rVV10 single point of a slab in our DFT code, with no result as it stopped with an error, 2 runs: 768 to 1,243 s each on 16 vCPUs (Intel Xeon)."]}